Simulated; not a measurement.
{"formula": "Sr(AsF6)(BF4)", "space_group": "Pnma", "property": "lattice thermal conductivity", "of": {"temperature_K": 300}, "method": {"name": "harmonic phonons by finite displacements in r²SCAN", "program": "Our DFT code for the forces and phonopy 4.13 for the interpolation, with our own scripts for the force constants and sums", "known_error": "In our tests of r²SCAN, 11 of 136 crystals with a measured structure had an imaginary mode, and in 7 crystals whose lowest mode was at 20i to 73i cm⁻¹, VASP's lay within 9 cm⁻¹ of it."}, "notes": ["The remaining notes are on the crystal's structure and ground state.", "The gap of a halide in r²SCAN is typically 25 to 35% too narrow, by our tests."], "caution": "Some of these results are doubtful; see the notes after them.", "values": {"conductivity_W_per_m_K": null}, "structure": {"cell": {"a": 10.193, "b": 6.051, "c": 11.498}, "sites": [["Sr", "4c", 0.2354, 0.25, 0.1131], ["B", "4c", 0.3616, 0.25, 0.4288], ["As", "4c", 0.4819, 0.25, 0.8043], ["F", "4c", -0.0016, 0.25, 0.0688], ["F", "4c", 0.0781, 0.25, 0.8174], ["F", "4c", 0.3198, 0.25, 0.3129], ["F", "4c", 0.386, 0.25, 0.9293], ["F", "8d", 0.0799, 0.0454, 0.6326], ["F", "8d", 0.1193, 0.5463, 0.245], ["F", "8d", 0.1868, 0.5627, 0.9854]], "relaxed_in": "r²SCAN", "starting_structure": "a guess, made by putting other elements into another crystal's structure, and relaxing or resizing it with learned potentials"}, "ground_state": {"method": "r²SCAN", "program": "our DFT code", "energy_above_hull_meV_per_atom": 0, "magnetic_order": "none"}, "notes_on_the_results": {"notes": ["No conductivity was calculated, since the Boltzmann equation needs every phonon to be real.", "There are imaginary modes at 5 of the 8 wavevectors that were calculated. The lowest calculated mode is 39i cm⁻¹ at Γ. It has 100% of its kinetic energy on F. F moves furthest. So the crystal would distort at 0 K, unless zero-point motion prevents it. Heat can make such a structure stable, which harmonic phonons can't show."]}, "run_times": {"this_property": ["Our DFT code, r²SCAN single point (52 atoms, 16 k-points): 46 s on 4 vCPUs (Intel Xeon).", "Our DFT code, r²SCAN single point, 196 runs: from 10 s (52 atoms, 16 k-points) to 2.1 min (104 atoms, 8 k-points) on 16 vCPUs, summing to 2.0 h.", "Our DFT code, r²SCAN DFPT permittivity and Born charges with their ground state (52 atoms, 16 k-points, further k-points of its own for the field's response): 27 s on 16 vCPUs (AMD EPYC).", "phonopy, phonon spectrum and thermal properties from given force constants (52 atoms): 15 s on 4 vCPUs (AMD EPYC).", "phonopy, phonon density of states from given force constants (52 atoms): 5 s on 4 vCPUs (AMD EPYC).", "Together these used 33 vCPU-hours."]}}